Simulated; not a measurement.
{"series": "Diffusion of Pd along interfaces of Cu (fcc)", "what_changes": "the liner or cap", "about": "These values are gathered from the members' own records, and the series may have further members that aren't given here. A pair of members is compared in the methods that have both. The methods disagree on it if two put it in opposite orders, each by more than any stated margin, and it's otherwise too close to tell if one is within that margin. Signs are counted likewise. A percentage is null where the mean size is within the margin. Agreement between methods doesn't show that they're right.", "quantities": [{"quantity": "activation energy in the easiest direction, in eV", "methods_and_checks": [{"for": ["coincidence interface of Cu(001) with TiN(001)", "coincidence interface of Cu(111) with Al-terminated α-Al2O3(0001)", "coincidence interface of Cu(111) with C-terminated 3C-SiC(-1-1-1)", "coincidence interface of Cu(111) with N-terminated TiN(111)", "coincidence interface of Cu(111) with N-terminated WC-type TaN(0001)", "coincidence interface of Cu(111) with N-terminated wurtzite AlN(000-1)", "coincidence interface of Cu(111) with O-terminated α-quartz SiO2(0001)", "coincidence interface of Cu(111) with Ru(0001)", "coincidence interface of Cu(111) with Si-terminated 3C-SiC(111)", "coincidence interface of Cu(111) with Ta-terminated WC-type TaN(0001)", "coincidence interface of Cu(111) with Ta-terminated trigonal Ta2N(0001)", "coincidence interface of Cu(111) with Ti(0001)", "coincidence interface of Cu(111) with Ti-terminated TiN(111)", "coincidence interface of Cu(111) with bcc Ta(110)", "coincidence interface of Cu(111) with β-Si3N4(0001)"], "about": "r²SCAN forms and saddles in the DFT code, from a learned potential's search, with the other methods as single points on those structures, scaled to their own lattices. They're at 0 K, with one defect in a small periodic cell. Each activation energy counts from the lowest state in its own cell, so an interface that binds the mover can have a higher one than the crystal and still carry more. H, B, C, N and O were made to travel only as interstitials. Guests weren't tried inside the liner or cap. This sort missed its lab check, of activation energies along wires' interfaces. Differences between liners or caps were off by 0.39 eV, or 128% of their measured size. Real liners and caps are often amorphous, and ours are crystals."}, {"for": ["coincidence interface of Cu(111) with two sheets of graphene"], "about": "r²SCAN+rVV10 forms and saddles in the DFT code, from a learned potential's search, with the other methods as single points on those structures, scaled to their own lattices. They're at 0 K, with one defect in a small periodic cell. Each activation energy counts from the lowest state in its own cell, so an interface that binds the mover can have a higher one than the crystal and still carry more. H, B, C, N and O were made to travel only as interstitials. Guests weren't tried inside the liner or cap. This sort missed its lab check, of activation energies along wires' interfaces. Differences between liners or caps were off by 0.39 eV, or 128% of their measured size. Real liners and caps are often amorphous, and ours are crystals."}], "members": [{"member": "coincidence interface of Cu(001) with TiN(001)", "r²SCAN": 1.18, "PBEsol": 1.31, "RPBE": 1.01}, {"member": "coincidence interface of Cu(111) with Al-terminated α-Al2O3(0001)", "r²SCAN": 1.98, "PBEsol": 2.08, "RPBE": 1.72}, {"member": "coincidence interface of Cu(111) with C-terminated 3C-SiC(-1-1-1)", "r²SCAN": 1.69, "PBEsol": 1.87, "RPBE": 1.45}, {"member": "coincidence interface of Cu(111) with N-terminated TiN(111)", "r²SCAN": 1.35, "PBEsol": 1.71, "RPBE": 0.91}, {"member": "coincidence interface of Cu(111) with N-terminated WC-type TaN(0001)", "r²SCAN": 1.54, "PBEsol": 1.69, "RPBE": 1.06}, {"member": "coincidence interface of Cu(111) with N-terminated wurtzite AlN(000-1)", "r²SCAN": 1.15, "PBEsol": 1.12, "RPBE": 1.23}, {"member": "coincidence interface of Cu(111) with O-terminated α-quartz SiO2(0001)", "r²SCAN": 1.5, "PBEsol": 1.65, "RPBE": 1.36}, {"member": "coincidence interface of Cu(111) with Ru(0001)", "note": "This cell has three times the area of our usual one for this interface, in which a defect can join its own image, so other movers' values in that one aren't strictly comparable.", "r²SCAN": 1.66, "PBEsol": 1.76, "RPBE": 1.53}, {"member": "coincidence interface of Cu(111) with Si-terminated 3C-SiC(111)", "r²SCAN": 1.82, "PBEsol": 1.96, "RPBE": 1.64}, {"member": "coincidence interface of Cu(111) with Ta-terminated WC-type TaN(0001)", "r²SCAN": 1.36, "PBEsol": 1.46, "RPBE": 1.11}, {"member": "coincidence interface of Cu(111) with Ta-terminated trigonal Ta2N(0001)", "note": "This cell has three times the area of our usual one for this interface, in which a defect can join its own image, so other movers' values in that one aren't strictly comparable.", "r²SCAN": 1.52, "PBEsol": 1.6, "RPBE": 1.39}, {"member": "coincidence interface of Cu(111) with Ti(0001)", "note": "For Pd in place of Cu, with one Cu vacancy, at the interface: in its lowest form the two sides have sheared by 0.4 Å, which one defect couldn't do to a wide interface, so its energy depends on the cell's coverage. For Pd as an interstitial, or on a site beside an interstitial Cu atom, at the interface: in this narrow cell its displaced atoms can form a row that closes on its own image, which is no lone defect. Such forms were set aside, with the hops whose proposed paths pass them, though one such form lies 0.48 eV lower in r²SCAN, at the relaxations' settings. ", "r²SCAN": 1.48, "PBEsol": 1.58, "RPBE": 1.32}, {"member": "coincidence interface of Cu(111) with Ti-terminated TiN(111)", "note": "For Pd as an interstitial, or on a site beside an interstitial Cu atom, at the interface: in this narrow cell its displaced atoms can form a row that closes on its own image, which is no lone defect. Such forms were set aside, with the hops whose proposed paths pass them, though one such form lies 2.15 eV lower in r²SCAN, at the relaxations' settings. ", "r²SCAN": 1.52, "PBEsol": 1.64, "RPBE": 1.37}, {"member": "coincidence interface of Cu(111) with bcc Ta(110)", "note": "For Pd in place of Cu, with one Cu vacancy, at the interface: in this narrow cell it can travel through its periodic image, by a closed row of displaced atoms or by leaving a part of itself behind, which is no lone defect's route. Such forms, and the hops whose proposed paths do so, were set aside. For Pd in place of Cu, with one Cu vacancy, at the interface: at its highest point in either direction the two sides have sheared by 0.5 Å, which one defect couldn't do to a wide interface, so that barrier may depend on the cell's width.", "r²SCAN": 1.67, "PBEsol": 1.78, "RPBE": 1.48}, {"member": "coincidence interface of Cu(111) with two sheets of graphene", "note": "For Pd as an interstitial, or on a site beside an interstitial Cu atom, at the interface: in RPBE+D4, the program warns that its dispersion energy at its lowest form may not compare with other structures'. For Pd as an interstitial, or on a site beside an interstitial Cu atom, at the interface: in RPBE+D4, the program warns that its dispersion energy at its highest point along [-101] may not compare with other structures'.", "r²SCAN+rVV10": 1.78, "rev-vdW-DF2": 1.59}, {"member": "coincidence interface of Cu(111) with β-Si3N4(0001)", "r²SCAN": 1.87, "PBEsol": 1.97, "RPBE": 1.65}], "agreement": {"margin": 0.05, "all methods": {"on_each_member's_sign": {"agree": 16, "disagree": 0}, "on_each_pair's_order": {"agree": 77, "disagree": 13, "too_close_to_tell": 15}}, "PBEsol against r²SCAN": {"on_each_member's_sign": {"agree": 15, "disagree": 0}, "on_each_pair's_order": {"agree": 84, "disagree": 4, "too_close_to_tell": 17}, "mean_difference": 0.126, "mean_absolute_difference_as_percent_of_the_mean_size": 8.4, "mean_absolute_difference_in_changes_between_members_as_percent_of_their_mean_size": 27.4}, "RPBE against r²SCAN": {"on_each_member's_sign": {"agree": 15, "disagree": 0}, "on_each_pair's_order": {"agree": 83, "disagree": 5, "too_close_to_tell": 17}, "mean_difference": -0.204, "mean_absolute_difference_as_percent_of_the_mean_size": 13.8, "mean_absolute_difference_in_changes_between_members_as_percent_of_their_mean_size": 50.1}}}, {"quantity": "segregation energy of the lowest state, in eV (negative where it's bound)"}, {"quantity": "activation energy in the easiest direction less the perfect crystal's, in eV", "methods_and_checks": [{"for": ["coincidence interface of Cu(001) with TiN(001)", "coincidence interface of Cu(111) with Al-terminated α-Al2O3(0001)", "coincidence interface of Cu(111) with C-terminated 3C-SiC(-1-1-1)", "coincidence interface of Cu(111) with N-terminated TiN(111)", "coincidence interface of Cu(111) with N-terminated WC-type TaN(0001)", "coincidence interface of Cu(111) with N-terminated wurtzite AlN(000-1)", "coincidence interface of Cu(111) with O-terminated α-quartz SiO2(0001)", "coincidence interface of Cu(111) with Ru(0001)", "coincidence interface of Cu(111) with Si-terminated 3C-SiC(111)", "coincidence interface of Cu(111) with Ta-terminated WC-type TaN(0001)", "coincidence interface of Cu(111) with Ta-terminated trigonal Ta2N(0001)", "coincidence interface of Cu(111) with Ti(0001)", "coincidence interface of Cu(111) with Ti-terminated TiN(111)", "coincidence interface of Cu(111) with bcc Ta(110)", "coincidence interface of Cu(111) with β-Si3N4(0001)"], "about": "r²SCAN forms and saddles in the DFT code, from a learned potential's search, with the other methods as single points on those structures, scaled to their own lattices. They're at 0 K, with one defect in a small periodic cell. Each activation energy counts from the lowest state in its own cell, so an interface that binds the mover can have a higher one than the crystal and still carry more. H, B, C, N and O were made to travel only as interstitials. Guests weren't tried inside the liner or cap. This sort missed its lab check, of activation energies along wires' interfaces. Differences between liners or caps were off by 0.39 eV, or 128% of their measured size. Real liners and caps are often amorphous, and ours are crystals."}, {"for": ["coincidence interface of Cu(111) with two sheets of graphene"], "about": "r²SCAN+rVV10 forms and saddles in the DFT code, from a learned potential's search, with the other methods as single points on those structures, scaled to their own lattices. They're at 0 K, with one defect in a small periodic cell. Each activation energy counts from the lowest state in its own cell, so an interface that binds the mover can have a higher one than the crystal and still carry more. H, B, C, N and O were made to travel only as interstitials. Guests weren't tried inside the liner or cap. This sort missed its lab check, of activation energies along wires' interfaces. Differences between liners or caps were off by 0.39 eV, or 128% of their measured size. Real liners and caps are often amorphous, and ours are crystals."}], "members": [{"member": "coincidence interface of Cu(001) with TiN(001)", "r²SCAN": -0.89, "PBEsol": -0.89, "RPBE": -0.82}, {"member": "coincidence interface of Cu(111) with Al-terminated α-Al2O3(0001)", "r²SCAN": -0.08, "PBEsol": -0.12, "RPBE": -0.11}, {"member": "coincidence interface of Cu(111) with C-terminated 3C-SiC(-1-1-1)", "r²SCAN": -0.37, "PBEsol": -0.33, "RPBE": -0.37}, {"member": "coincidence interface of Cu(111) with N-terminated TiN(111)", "r²SCAN": -0.72, "PBEsol": -0.5, "RPBE": -0.91}, {"member": "coincidence interface of Cu(111) with N-terminated WC-type TaN(0001)", "r²SCAN": -0.52, "PBEsol": -0.51, "RPBE": -0.76}, {"member": "coincidence interface of Cu(111) with N-terminated wurtzite AlN(000-1)", "r²SCAN": -0.92, "PBEsol": -1.08, "RPBE": -0.59}, {"member": "coincidence interface of Cu(111) with O-terminated α-quartz SiO2(0001)", "r²SCAN": -0.57, "PBEsol": -0.55, "RPBE": -0.46}, {"member": "coincidence interface of Cu(111) with Ru(0001)", "note": "This cell has three times the area of our usual one for this interface, in which a defect can join its own image, so other movers' values in that one aren't strictly comparable.", "r²SCAN": -0.41, "PBEsol": -0.44, "RPBE": -0.29}, {"member": "coincidence interface of Cu(111) with Si-terminated 3C-SiC(111)", "r²SCAN": -0.25, "PBEsol": -0.25, "RPBE": -0.19}, {"member": "coincidence interface of Cu(111) with Ta-terminated WC-type TaN(0001)", "r²SCAN": -0.71, "PBEsol": -0.75, "RPBE": -0.71}, {"member": "coincidence interface of Cu(111) with Ta-terminated trigonal Ta2N(0001)", "note": "This cell has three times the area of our usual one for this interface, in which a defect can join its own image, so other movers' values in that one aren't strictly comparable.", "r²SCAN": -0.54, "PBEsol": -0.61, "RPBE": -0.43}, {"member": "coincidence interface of Cu(111) with Ti(0001)", "note": "For Pd in place of Cu, with one Cu vacancy, at the interface: in its lowest form the two sides have sheared by 0.4 Å, which one defect couldn't do to a wide interface, so its energy depends on the cell's coverage. For Pd as an interstitial, or on a site beside an interstitial Cu atom, at the interface: in this narrow cell its displaced atoms can form a row that closes on its own image, which is no lone defect. Such forms were set aside, with the hops whose proposed paths pass them, though one such form lies 0.48 eV lower in r²SCAN, at the relaxations' settings. ", "r²SCAN": -0.59, "PBEsol": -0.62, "RPBE": -0.5}, {"member": "coincidence interface of Cu(111) with Ti-terminated TiN(111)", "note": "For Pd as an interstitial, or on a site beside an interstitial Cu atom, at the interface: in this narrow cell its displaced atoms can form a row that closes on its own image, which is no lone defect. Such forms were set aside, with the hops whose proposed paths pass them, though one such form lies 2.15 eV lower in r²SCAN, at the relaxations' settings. ", "r²SCAN": -0.55, "PBEsol": -0.56, "RPBE": -0.46}, {"member": "coincidence interface of Cu(111) with bcc Ta(110)", "note": "For Pd in place of Cu, with one Cu vacancy, at the interface: in this narrow cell it can travel through its periodic image, by a closed row of displaced atoms or by leaving a part of itself behind, which is no lone defect's route. Such forms, and the hops whose proposed paths do so, were set aside. For Pd in place of Cu, with one Cu vacancy, at the interface: at its highest point in either direction the two sides have sheared by 0.5 Å, which one defect couldn't do to a wide interface, so that barrier may depend on the cell's width.", "r²SCAN": -0.4, "PBEsol": -0.42, "RPBE": -0.34}, {"member": "coincidence interface of Cu(111) with two sheets of graphene", "note": "For Pd as an interstitial, or on a site beside an interstitial Cu atom, at the interface: in RPBE+D4, the program warns that its dispersion energy at its lowest form may not compare with other structures'. For Pd as an interstitial, or on a site beside an interstitial Cu atom, at the interface: in RPBE+D4, the program warns that its dispersion energy at its highest point along [-101] may not compare with other structures'.", "r²SCAN+rVV10": -0.41, "rev-vdW-DF2": -0.39}, {"member": "coincidence interface of Cu(111) with β-Si3N4(0001)", "r²SCAN": -0.19, "PBEsol": -0.23, "RPBE": -0.18}], "agreement": {"margin": 0.05, "all methods": {"on_each_member's_sign": {"agree": 16, "disagree": 0}, "on_each_pair's_order": {"agree": 79, "disagree": 12, "too_close_to_tell": 14}}, "PBEsol against r²SCAN": {"on_each_member's_sign": {"agree": 15, "disagree": 0}, "on_each_pair's_order": {"agree": 85, "disagree": 3, "too_close_to_tell": 17}, "mean_difference": -0.01, "mean_absolute_difference_as_percent_of_the_mean_size": 9.5, "mean_absolute_difference_in_changes_between_members_as_percent_of_their_mean_size": 27.3}, "RPBE against r²SCAN": {"on_each_member's_sign": {"agree": 15, "disagree": 0}, "on_each_pair's_order": {"agree": 84, "disagree": 5, "too_close_to_tell": 16}, "mean_difference": 0.0393, "mean_absolute_difference_as_percent_of_the_mean_size": 19.6, "mean_absolute_difference_in_changes_between_members_as_percent_of_their_mean_size": 50.5}}}, {"quantity": "activation energy of that mover's dilute flux in the easiest direction less the perfect crystal's, in eV (with the segregation energy counted)", "methods_and_checks": [{"for": ["coincidence interface of Cu(001) with TiN(001)", "coincidence interface of Cu(111) with Al-terminated α-Al2O3(0001)", "coincidence interface of Cu(111) with C-terminated 3C-SiC(-1-1-1)", "coincidence interface of Cu(111) with N-terminated TiN(111)", "coincidence interface of Cu(111) with N-terminated WC-type TaN(0001)", "coincidence interface of Cu(111) with N-terminated wurtzite AlN(000-1)", "coincidence interface of Cu(111) with O-terminated α-quartz SiO2(0001)", "coincidence interface of Cu(111) with Ru(0001)", "coincidence interface of Cu(111) with Si-terminated 3C-SiC(111)", "coincidence interface of Cu(111) with Ta-terminated WC-type TaN(0001)", "coincidence interface of Cu(111) with Ta-terminated trigonal Ta2N(0001)", "coincidence interface of Cu(111) with Ti(0001)", "coincidence interface of Cu(111) with Ti-terminated TiN(111)", "coincidence interface of Cu(111) with bcc Ta(110)", "coincidence interface of Cu(111) with β-Si3N4(0001)"], "about": "r²SCAN forms and saddles in the DFT code, from a learned potential's search, with the other methods as single points on those structures, scaled to their own lattices. They're at 0 K, with one defect in a small periodic cell. Each activation energy counts from the lowest state in its own cell, so an interface that binds the mover can have a higher one than the crystal and still carry more. H, B, C, N and O were made to travel only as interstitials. Guests weren't tried inside the liner or cap. This sort missed its lab check, of activation energies along wires' interfaces. Differences between liners or caps were off by 0.39 eV, or 128% of their measured size. Real liners and caps are often amorphous, and ours are crystals."}, {"for": ["coincidence interface of Cu(111) with two sheets of graphene"], "about": "r²SCAN+rVV10 forms and saddles in the DFT code, from a learned potential's search, with the other methods as single points on those structures, scaled to their own lattices. They're at 0 K, with one defect in a small periodic cell. Each activation energy counts from the lowest state in its own cell, so an interface that binds the mover can have a higher one than the crystal and still carry more. H, B, C, N and O were made to travel only as interstitials. Guests weren't tried inside the liner or cap. This sort missed its lab check, of activation energies along wires' interfaces. Differences between liners or caps were off by 0.39 eV, or 128% of their measured size. Real liners and caps are often amorphous, and ours are crystals."}], "members": [{"member": "coincidence interface of Cu(001) with TiN(001)", "r²SCAN": -1.28, "PBEsol": -1.28, "RPBE": -1.12}, {"member": "coincidence interface of Cu(111) with Al-terminated α-Al2O3(0001)", "r²SCAN": -0.46, "PBEsol": -0.46, "RPBE": -0.45}, {"member": "coincidence interface of Cu(111) with C-terminated 3C-SiC(-1-1-1)", "r²SCAN": -0.36, "PBEsol": -0.32, "RPBE": -0.41}, {"member": "coincidence interface of Cu(111) with N-terminated TiN(111)", "r²SCAN": -0.71, "PBEsol": -0.52, "RPBE": -0.94}, {"member": "coincidence interface of Cu(111) with N-terminated WC-type TaN(0001)", "r²SCAN": -0.55, "PBEsol": -0.54, "RPBE": -0.8}, {"member": "coincidence interface of Cu(111) with N-terminated wurtzite AlN(000-1)", "r²SCAN": -0.97, "PBEsol": -1.19, "RPBE": -0.69}, {"member": "coincidence interface of Cu(111) with O-terminated α-quartz SiO2(0001)", "r²SCAN": -0.55, "PBEsol": -0.52, "RPBE": -0.45}, {"member": "coincidence interface of Cu(111) with Ru(0001)", "note": "This cell has three times the area of our usual one for this interface, in which a defect can join its own image, so other movers' values in that one aren't strictly comparable.", "r²SCAN": -0.39, "PBEsol": -0.42, "RPBE": -0.31}, {"member": "coincidence interface of Cu(111) with Si-terminated 3C-SiC(111)", "r²SCAN": -0.51, "PBEsol": -0.5, "RPBE": -0.45}, {"member": "coincidence interface of Cu(111) with Ta-terminated WC-type TaN(0001)", "r²SCAN": -0.89, "PBEsol": -0.96, "RPBE": -0.93}, {"member": "coincidence interface of Cu(111) with Ta-terminated trigonal Ta2N(0001)", "note": "This cell has three times the area of our usual one for this interface, in which a defect can join its own image, so other movers' values in that one aren't strictly comparable.", "r²SCAN": -0.62, "PBEsol": -0.72, "RPBE": -0.58}, {"member": "coincidence interface of Cu(111) with Ti(0001)", "note": "For Pd in place of Cu, with one Cu vacancy, at the interface: in its lowest form the two sides have sheared by 0.4 Å, which one defect couldn't do to a wide interface, so its energy depends on the cell's coverage. For Pd as an interstitial, or on a site beside an interstitial Cu atom, at the interface: in this narrow cell its displaced atoms can form a row that closes on its own image, which is no lone defect. Such forms were set aside, with the hops whose proposed paths pass them, though one such form lies 0.48 eV lower in r²SCAN, at the relaxations' settings. ", "r²SCAN": -0.95, "PBEsol": -1.02, "RPBE": -0.87}, {"member": "coincidence interface of Cu(111) with Ti-terminated TiN(111)", "note": "For Pd as an interstitial, or on a site beside an interstitial Cu atom, at the interface: in this narrow cell its displaced atoms can form a row that closes on its own image, which is no lone defect. Such forms were set aside, with the hops whose proposed paths pass them, though one such form lies 2.15 eV lower in r²SCAN, at the relaxations' settings. ", "r²SCAN": -0.81, "PBEsol": -0.83, "RPBE": -0.72}, {"member": "coincidence interface of Cu(111) with bcc Ta(110)", "note": "For Pd in place of Cu, with one Cu vacancy, at the interface: in this narrow cell it can travel through its periodic image, by a closed row of displaced atoms or by leaving a part of itself behind, which is no lone defect's route. Such forms, and the hops whose proposed paths do so, were set aside. For Pd in place of Cu, with one Cu vacancy, at the interface: at its highest point in either direction the two sides have sheared by 0.5 Å, which one defect couldn't do to a wide interface, so that barrier may depend on the cell's width.", "r²SCAN": -0.81, "PBEsol": -0.85, "RPBE": -0.75}, {"member": "coincidence interface of Cu(111) with two sheets of graphene", "note": "For Pd as an interstitial, or on a site beside an interstitial Cu atom, at the interface: in RPBE+D4, the program warns that its dispersion energy at its lowest form may not compare with other structures'. For Pd as an interstitial, or on a site beside an interstitial Cu atom, at the interface: in RPBE+D4, the program warns that its dispersion energy at its highest point along [-101] may not compare with other structures'.", "r²SCAN+rVV10": -0.64, "rev-vdW-DF2": -0.53}, {"member": "coincidence interface of Cu(111) with β-Si3N4(0001)", "r²SCAN": -0.33, "PBEsol": -0.36, "RPBE": -0.29}], "agreement": {"margin": 0.05, "all methods": {"on_each_member's_sign": {"agree": 16, "disagree": 0}, "on_each_pair's_order": {"agree": 74, "disagree": 13, "too_close_to_tell": 18}}, "PBEsol against r²SCAN": {"on_each_member's_sign": {"agree": 15, "disagree": 0}, "on_each_pair's_order": {"agree": 92, "disagree": 1, "too_close_to_tell": 12}, "mean_difference": -0.02, "mean_absolute_difference_as_percent_of_the_mean_size": 8.4, "mean_absolute_difference_in_changes_between_members_as_percent_of_their_mean_size": 29.1}, "RPBE against r²SCAN": {"on_each_member's_sign": {"agree": 15, "disagree": 0}, "on_each_pair's_order": {"agree": 79, "disagree": 10, "too_close_to_tell": 16}, "mean_difference": 0.0287, "mean_absolute_difference_as_percent_of_the_mean_size": 15.4, "mean_absolute_difference_in_changes_between_members_as_percent_of_their_mean_size": 46.5}}}]}